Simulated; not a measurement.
{"formula": "Fr4HfS4", "space_group": "I-42m", "property": "orbital make-up of the electronic states", "method": {"name": "r²SCAN+rVV10, with Löwdin's projections of the states", "program": "our DFT code", "known_error": "In our tests on 61 crystals, our DFT code and VASP agreed within 0.05 eV on a centre and 1 point on a share nine times in ten, but another choice of orbitals often changes a share by 10 to 60% of itself, and typically moves a centre by 0.1 eV, or by 0.3 for an early metal's d and 0.7 for a metal's p."}, "notes": ["Our DFT code projects the states on free atoms' orbitals, made orthogonal by Löwdin's method, and our own script averages over energy, so counts and shares are approximate.", "A shell's centre is the mean energy of the middle 80% of its filled states, over all its element's atoms, and its marks are the means around their 10% and 90% points. Its count includes its share of the bonds, so a formally empty shell has one too.", "Energies are from the valence-band top, and states are counted down to −17 eV. A shell may have gaps between its marks, so its centre is a mean and needn't be a level. Weight in a distant band can pull a mark far out, and the centre too.", "The shares of the highest filled and the lowest empty state are means over any states that are degenerate with them. Those within 0.3 eV can differ, since a flatter band nearby can outweigh that state.", "These states are calculated without spin–orbit coupling, which would split Hf 5d.", "The remaining notes are on the crystal's structure and ground state.", "Nearly all the compounds of Fr from which the hull is built are copies of like elements' compounds, so a missing competing phase is likelier than usual.", "The gap in r²SCAN+rVV10 is typically 20 to 30% too narrow, by our tests."], "caution": "Some of these results are doubtful; see the notes after them.", "structure": {"cell": {"a": 7.125, "c": 14.079}, "sites": [["Fr", "8i", 0.194, 0.194, 0.3536], ["Hf", "2a", 0, 0, 0], ["S", "8i", 0.1926, 0.1926, 0.0995]], "relaxed_in": "r²SCAN+rVV10", "starting_structure": "a guess, made by putting other elements into another crystal's structure, with its cell estimated from like compounds, by learned potentials and a fit to DFT's volumes"}, "values": {"filled_shells": {"Hf 5d": {"electrons_per_atom": 2.8, "centre_eV": null, "lower_mark_eV": null, "upper_mark_eV": -1.1}, "S 3p": {"electrons_per_atom": 5.0, "centre_eV": -0.97, "lower_mark_eV": -1.9, "upper_mark_eV": -0.2}}, "shares_within_0.3_eV_of_the_valence_band_top_percent": {"S 3p": 95, "the rest": 5}, "shares_within_0.3_eV_of_the_conduction_band_bottom_percent": {"Hf 5d": 8, "S 3p": 2, "the rest": 90}, "shares_of_the_highest_filled_state_percent": {"S 3p": 95, "the rest": 5}, "shares_of_the_lowest_empty_state_percent": {"S 3p": 1, "the rest": 99}}, "ground_state": {"method": "r²SCAN+rVV10", "program": "our DFT code", "energy_above_hull_meV_per_atom": 8, "magnetic_order": "none"}, "notes_on_the_results": {"notes": ["Part of Hf 5d lies far down, among the s bands, which pull its lower mark down to −9.8 eV, and can pull its centre too, which comes out at −2.19 eV, so neither is given as a value.", "The rest of the states lies in shells that aren't named, such as most elements' outer s, or in no orbital, as between the atoms. At the conduction-band bottom it is so large that the named shells are a poor description. Most metals' empty p shells aren't projected on, so their neighbours' counts and shares take in part of that weight."]}, "run_times": {"this_property": ["Our DFT code, r²SCAN+rVV10 single point with density of states (9 atoms, 4×4×4 k-mesh, 9×9×9 k-mesh for the density of states): 57 s on 16 vCPUs (Intel Xeon)."]}}